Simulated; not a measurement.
{"series": "Core-level shifts of the host's atoms around a guest on a site of As next to Sn on a site of Ga in zinc-blende GaAs", "what_changes": "the guest and the charge, and with them at times the shape or the kind of site", "about": "These values are gathered from the members' own records, and the series may have further members that aren't given here. A pair of members is compared in the methods that have both. The methods disagree on it if two put it in opposite orders, each by more than any stated margin, and it's otherwise too close to tell if one is within that margin. Signs are counted likewise. A percentage is null where the mean size is within the margin. Agreement between methods doesn't show that they're right.", "quantities": [{"quantity": "the As 3d shift of any As that is bonded to H, or else of the defect's own As, or else of the one whose bonds it changes most, or if our count of bonds finds none, of the one within 5.5 Å that has the largest initial-state shift, against its own site in the perfect crystal (or, if it's on none, the mean of the sites), in eV", "methods_and_checks": ["Each is a ΔSCF shift in VASP, with a whole core hole, on r²SCAN's structure in a cell of 216 sites, and is positive for a higher binding energy. A small v is a vacancy. This method missed its lab check: r²SCAN's shifts of hosts' atoms were a mean 56% off those measured for the same bonds at surfaces, at interfaces and in films, mostly too large at charged defects and too small at neutral ones, and its shifts of guests were 89% off. That of Si–H in silicon had the wrong sign, and no metal's line was checked. This PAW file for As freezes the shallow 3d shell that holds the hole, which can put its shifts off, above all beside O or F. With one k-point, atoms that should be alike beside a deep defect in silicon can differ in their places and shifts, and the most shifted of them is the one given. This host's narrow gap probably gives it the same error."], "members": [{"member": "C_As–Sn_Ga(0)", "note": "The As is on or near a site of its own, 2.6 Å from the nearest part of the defect, and has 3 Ga at 2.46 to 2.48 Å and 1 Sn at 2.64 Å.", "r²SCAN": 0.17, "HSE06": 0.18, "PBEsol": 0.16}, {"member": "O_As–Sn_Ga(0)", "note": "The As is on or near a site of its own, 2.7 Å from the nearest part of the defect, and has 3 Ga at 2.43 to 2.44 Å and 1 Sn at 2.67 Å.", "r²SCAN": -0.16, "HSE06": -0.17, "PBEsol": -0.14}, {"member": "S_As–Sn_Ga(0)", "note": "The As is on or near a site of its own, 2.7 Å from the nearest part of the defect, and has 3 Ga at 2.42 to 2.44 Å and 1 Sn at 2.68 Å.", "r²SCAN": -0.22, "HSE06": -0.23, "PBEsol": -0.19}, {"member": "Se_As–Sn_Ga(0)", "note": "The As is on or near a site of its own, 2.7 Å from the nearest part of the defect, and has 3 Ga at 2.42 to 2.44 Å and 1 Sn at 2.68 Å.", "r²SCAN": -0.22, "HSE06": -0.23, "PBEsol": -0.2}, {"member": "Si_As–Sn_Ga(0)", "note": "The As is on or near a site of its own, 2.6 Å from the nearest part of the defect, and has 3 Ga at 2.45 to 2.47 Å and 1 Sn at 2.61 Å.", "r²SCAN": 0.17, "HSE06": 0.17, "PBEsol": 0.15}], "agreement": {"margin": 0.1, "all methods": {"on_each_member's_sign": {"agree": 5, "disagree": 0}, "on_each_pair's_order": {"agree": 6, "disagree": 0, "too_close_to_tell": 4}}, "HSE06 against r²SCAN": {"on_each_member's_sign": {"agree": 5, "disagree": 0}, "on_each_pair's_order": {"agree": 6, "disagree": 0, "too_close_to_tell": 4}, "mean_difference": -0.004, "mean_absolute_difference_as_percent_of_the_mean_size": 4.3, "mean_absolute_difference_in_changes_between_members_as_percent_of_their_mean_size": 4.3}, "PBEsol against r²SCAN": {"on_each_member's_sign": {"agree": 5, "disagree": 0}, "on_each_pair's_order": {"agree": 6, "disagree": 0, "too_close_to_tell": 4}, "mean_difference": 0.008, "mean_absolute_difference_as_percent_of_the_mean_size": 10.6, "mean_absolute_difference_in_changes_between_members_as_percent_of_their_mean_size": 11.1}}}]}